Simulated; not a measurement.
{"reaction": "WCl6 + HN(CH3)2 → W(N(CH3)2)Cl5 + HCl", "what": "Protolysis in the gas: the N(CH3)2 of HN(CH3)2 takes the place of Cl on W, and that leaves with its H.", "about": "One reaction of two uncharged molecules in the gas. The first is a precursor for atomic layer or chemical vapour deposition, a fragment of one or the product of its earlier exchanges, and the other a co-reactant, etchant, by-product or radical that it may meet. Such reactions run where doses overlap, and are only analogues of those on a surface. The reaction was listed by rule, so the same pair may react faster in another way, and its molecules may never have been made. Each is taken as a monomer, though some, such as BH3 and many of Al's, dimerise. Formulas show which atoms are joined, and no multiple bonds.", "method": {"program": "PySCF 2.15.1, in Gaussian basis sets with density fitting. Elements beyond Kr have scalar-relativistic core potentials, and lighter ones no relativity.", "search": "The learned potential OrbMol-v2 searched each molecule's shapes, conformers and spins. It sought the path from random guesses with the bonds half made, and by drawing the free molecules together, and followed each saddle down on both sides. Isomers of one complex are taken to interconvert freely.", "structures": "The lowest few forms of each molecule and the lowest path's saddles were relaxed in ωB97X-D3(BJ), in def2-TZVP with def2-SVP on C and H. So were that path's intermediates, and the reactants' complex and the deepest one where the potential binds them by over 34 kJ/mol, in one whole spin. That functional also gave the harmonic vibrations (by finite differences), the dipoles, the Mayer bond orders and the Hirshfeld charges, whose free atoms are spherical, spin-restricted Hartree–Fock ones.", "energies": "Single points on those structures in def2-TZVPD, with no counterpoise correction. ωB97M-V is the main method, and each molecule has the spin that is lowest in it. Open shells are unrestricted, and so is a singlet saddle, pair's complex or molecule with a partly filled d shell, where ωB97X-D3(BJ) finds that lower. Those states were tested for stability only in that functional, from which the others start. The d⁰ molecules of Cr, Ru and Os were tested too, unless a doubt says otherwise, but are taken as open shells only where all four functionals prefer that by 8 kJ/mol or more, since exact exchange favours it. Other singlet molecules are restricted and untested. r²SCAN has no exact exchange, and usually puts barriers too low. Spin–orbit coupling is left out, but for the levels of free O, OH and halogen atoms, which are from separate first-order PBE0 runs in our DFT code.", "CCSD(T)": "On restricted Hartree–Fock orbitals with a frozen core, in def2-TZVPP, plus MP2's change on going to def2-QZVPP. It isn't extrapolated to a complete basis. Transition metals' outer s and p shells, and the d shells of Ga to Br and In to I, are correlated in these valence bases with no counterpoise correction, which overbinds their saddles and complexes (by up to 26 kJ/mol, or 39%, in a few tests in MP2).", "thermal_terms": "Ideal gases at 1 bar, of rigid rotors with unscaled harmonic vibrations, each in one conformer. The entropy of modes under about 100 cm⁻¹ is damped by Grimme's formula. All the methods share these terms.", "rates": "Transition-state theory from the free reactants over each saddle, with Eckart's tunnelling. That is in series with their meeting, as hard spheres 5 Å across, and with the products' parting, by detailed balance with such a meeting (or for a single product, with its falling apart at kT/h). They're forward rates, in the limit of high pressure, with any complex in a steady state. An error of 10 kJ/mol changes one eightfold at 300 °C. The shared entropies' error can be tenfold too, and isn't in the spread."}, "known_errors": ["Against measurements on small molecules, ωB97M-V missed three of our five marks. Its reaction enthalpies are off by 7 kJ/mol on average (8%) in 27 cases with no transition metal, which passed, and by 20 (24%) in 14 with one, which missed. Its 16 rates of abstraction are off threefold on average, which passed. Its 12 other rates are off twentyfold, and their changes between like cases by 106%, which missed. The worst are its only two of transition metals: Ti(NMe2)4 with NH3 is ten million times too slow, for no known reason, and Fe(CO)4 with H2, which changes spin, 20,000 times too fast. Its 20 activation energies are off by 7 kJ/mol (42%), which missed. In that order CCSD(T), which lacks that Ti case, is off by 6%, 16%, elevenfold, eightfold and 21%. Four more cases have no calculated rate. Nearly all the rates are of silanes and germanes, and none is of Mo, W, Ru, Rh or Ir, nor of an exchange between centres, a silylation, an addition to an oxo or a transfer of O.", "In 47 random cases with a rate, most of them small, a separate search from other random starts gave one over ten times higher in 1 (2%), by 300,000 times, and over ten times lower in 2.", "DFT refines only the potential's lowest saddle for a stage, unless that fails. "], "molecules": {"WCl6": {"spin": "singlet", "reacting_bonds": ["W–Cl 2.27 Å, order 1.17"], "charges_e": ["W +0.57"], "dipole_D": 0.01, "symmetry_number": 24}, "HN(CH3)2": {"spin": "singlet", "reacting_bonds": ["H–N 1.01 Å, order 0.98"], "dipole_D": 1.07, "symmetry_number": 1}, "W(N(CH3)2)Cl5": {"spin": "singlet", "reacting_bonds": ["W–N 1.92 Å, order 1.31"], "charges_e": ["W +0.58"], "dipole_D": 5.83, "symmetry_number": 2}, "HCl": {"spin": "singlet", "reacting_bonds": ["H–Cl 1.28 Å, order 0.99"], "dipole_D": 1.26, "symmetry_number": 1}}, "reaction_enthalpy_at_298_K_kJ_mol": {"ωB97M-V": -43.2, "PW6B95-D3(BJ)": -35.6, "PBE0-D3(BJ)": -33.7, "r²SCAN-D4": -31.5, "CCSD(T)": -59.5, "range": "28.0 kJ/mol, 69% of their mean size", "signs": "agree"}, "of_which_zero_point_kJ_mol": -11.6, "reaction_entropy_at_298_K_J_mol_K": -6.5, "ωB97M-V_reaction_free_energy_at_1_bar_kJ_mol": {"100 °C": -40.5, "200 °C": -39.6, "300 °C": -38.9, "400 °C": -38.3}, "paths": [{"whole_spin": "singlet", "tries": 128, "path": "The lowest found. A lower one may exist.", "stages": [{"saddle_between": "the reactants' complex and the products' complex, by descents in DFT", "imaginary_mode_cm-1": "208i", "enthalpy_over_the_free_reactants_at_298_K_kJ_mol": {"ωB97M-V": 65.2, "PW6B95-D3(BJ)": 71.3, "PBE0-D3(BJ)": 65.1, "r²SCAN-D4": 65.8, "range": "6.2 kJ/mol, 9% of their mean size", "signs": "agree"}, "of_which_zero_point_kJ_mol": 1.1, "entropy_at_298_K_J_mol_K": -171.9, "parting": ["W–Cl 3.51 Å, order 0.27", "H–N 1.14 Å, order 0.60"], "forming": ["W–N 2.18 Å, order 0.72", "H–Cl 1.70 Å, order 0.46"], "charge_on_the_first_reactants_atoms_e": -0.17, "structure_Å": "W 0.00 0.00 0.00; Cl 1.16 -2.65 1.98; Cl 0.46 -1.81 -1.27; Cl 2.15 0.56 -0.39; Cl -1.78 -1.08 0.81; Cl -1.06 0.75 -1.87; Cl -0.48 2.20 0.58; C 1.83 0.61 2.52; H 1.93 1.66 2.21; H 1.90 0.55 3.62; H 2.63 -0.01 2.10; N 0.51 0.08 2.11; H 0.66 -1.05 2.20; C -0.48 0.52 3.12; H -0.24 0.03 4.07; H -0.42 1.61 3.24; H -1.50 0.25 2.82"}]}], "rates": {"°C": [100, 200, 300, 400], "log10_rate_constant_cm3_per_molecule_and_s": {"ωB97M-V": [-24.5, -22.4, -21.0, -20.0], "PW6B95-D3(BJ)": [-25.4, -23.1, -21.6, -20.5], "PBE0-D3(BJ)": [-24.5, -22.4, -21.0, -20.0], "r²SCAN-D4": [-24.6, -22.5, -21.1, -20.1], "range": [0.9, 0.7, 0.6, 0.5]}, "ωB97M-V_log10_chance_per_collision": [-15.1, -13.0, -11.7, -10.7], "ωB97M-V_limited_at_300_°C_by": "a saddle", "ωB97M-V_tunnelling_factor_at_the_highest_saddle": [1.0, 1.0, 1.0, 1.0]}, "run_times": ["search over shapes, conformers and spins, with the learned potential OrbMol-v2, 4 runs (2 to 15 atoms): 10 to 47 s each on 4 vCPUs (AMD EPYC).", "ωB97X-D3(BJ) relaxations and vibrations, and single points in four functionals, in PySCF (7 atoms): 543 s on 8 vCPUs (AMD EPYC).", "ωB97X-D3(BJ) relaxations and vibrations, and single points in four functionals, in PySCF, 2 runs (2 to 10 atoms): 8 to 95 s each on 4 vCPUs (AMD EPYC).", "ωB97X-D3(BJ) relaxations and vibrations, and single points in four functionals, in PySCF (15 atoms): 1,049 s on 16 vCPUs (AMD EPYC).", "search for a reaction's path, with the learned potential OrbMol-v2, 2 runs (17 atoms): 333 to 377 s each on 16 vCPUs (AMD EPYC, Intel Xeon).", "ωB97X-D3(BJ) saddle search and vibrations, and single points in four functionals, in PySCF (17 atoms): 3,984 s on 16 vCPUs (AMD EPYC).", "CCSD(T) in a triple-zeta basis, and MP2 in that and a quadruple-zeta one, in PySCF (7 atoms): 1,409 s on 16 vCPUs (AMD EPYC).", "CCSD(T) in a triple-zeta basis, and MP2 in that and a quadruple-zeta one, in PySCF, 2 runs (2 to 10 atoms): 4 to 91 s each on 4 vCPUs (AMD EPYC).", "CCSD(T) in a triple-zeta basis, and MP2 in that and a quadruple-zeta one, in PySCF (15 atoms): 5,685 s on 32 vCPUs (AMD EPYC)."]}